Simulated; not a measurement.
{"formula": "Sr2EuI6", "space_group": "C2/m", "property": "Bader charges", "method": {"name": "r²SCAN+rVV10, with Bader's analysis of the density", "program": "our DFT code", "known_error": "In our tests on over 100 crystals, our DFT code's and VASP's mean charges of an element differed by 0.01 e in the median, and by about 0.3 e at most, in perchlorates, where our DFT code's match a calculation with all the electrons."}, "notes": ["A Bader charge is not an oxidation state: in a salt it's usually smaller, and in an alloy it also counts how the atoms share the space.", "Our own script averages the atoms' charges, and gives any maximum of the density on a bond between two like atoms of a non-metal or metalloid to those atoms.", "The values leave out spin–orbit coupling.", "The remaining notes are on the crystal's structure and ground state.", "r²SCAN can make the volume of a compound of divalent Eu 5% too small.", "r²SCAN puts europium's filled 4f states too high, so the real gap may be much wider than r²SCAN's.", "With spin–orbit coupling a gap in r²SCAN+rVV10 is usually too narrow, so it needn't be nearer the real one than the gap without.", "r²SCAN+rVV10 can choose the wrong magnetic order, or give one to a crystal that really has none."], "caution": "The crystal's structure or ground state is in some doubt; see the notes after the results.", "structure": {"cell": {"a": 19.487, "b": 4.726, "c": 8.846, "beta": 97.41}, "sites": [["Sr", "4i", 0.3337, 0, 0.6685], ["Eu", "2a", 0, 0, 0], ["I", "4i", 0.1675, 0, 0.075], ["I", "4i", 0.1645, 0, 0.5876], ["I", "4i", 0.5028, 0, 0.7483]], "relaxed_in": "r²SCAN+rVV10", "starting_structure": "a guess, made by putting other elements into another crystal's structure, and relaxing or resizing it with learned potentials"}, "values": {"mean_charges_e": {"Sr": 1.54, "Eu": 1.47, "I": -0.76}, "mean_basin_volumes_Å3": {"Sr": 20.4, "Eu": 22.4, "I": 55.5}}, "ground_state": {"method": "r²SCAN+rVV10", "program": "our DFT code", "energy_above_hull_meV_per_atom": 14, "magnetic_order": "ferromagnetic", "kind_of_order_is_decided_in_this_method": false}, "notes_on_the_results": {"notes": ["The remaining notes are on the crystal's structure and ground state.", "Learned potentials relaxed some other structures of this formula and put them higher, and DFT didn't calculate them, so one may still be lower.", "The magnetic order is undecided, since the lowest states are too close to rank with confidence.", "The gap depends on the order: in r²SCAN+rVV10 and on the same k-points, another state, with opposed spins and no net moment, has a gap that is 0.08 eV wider."]}, "run_times": {"this_property": ["Our DFT code, r²SCAN+rVV10 single point with Bader charges (9 atoms, 256 k-points, spin-polarised): 2.8 min on 16 vCPUs (AMD EPYC)."]}}